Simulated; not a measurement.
{"material": "Pm-3m ScPt₃(111) on R-3m Bi₂Te₂S(0001)", "family": "metals on semiconductors and insulators", "design": {"substrate": "Bi2Te2S", "film": "ScPt3", "fit": 1}, "method": "One abrupt interface between two stoichiometric slabs in vacuum, at 0 K, with the film strained to the substrate. Indices are on the axes of each space group's standard setting. Each crystal was relaxed beforehand in r²SCAN+rVV10 in VASP. The learned potential PET-MAD ranked its faces and endings, and with D3 chose the arrangement, and but for magnetic metals and some other magnets set the film's thinning and inner displacements and each slab's far face, which DFT holds as they are. r²SCAN+rVV10 in our DFT code (PAW, 480 eV, dipole correction) relaxed up to 6 Å on each side of the interface, and the same atoms of each slab alone, for up to three pairs of endings. The values are those of the pair with the highest work of separation less the cost of its two cuts, which is the potential's less what the bare slabs gain in DFT. Band edges are those of the unstrained bulk crystals in HSE06, plus any spin–orbit shift, lined up by the atoms' potentials in each slab's middle, and followed to the interface along any field there. The spin–orbit shifts of Bi₂Te₂S are HSE06's own, on that build. They're how far the whole zone's edges move, against the mean potential, when the coupling is turned on.", "check_against_measurements": {"summary": "The barriers were compared with published measurements on 249 pairs, whatever face was measured and with a pair's two barriers related by its measured gap, and were 0.45 eV off for electrons and 0.53 for holes (root mean square), with the largest misses on wide gaps. Their differences between two substrates under one metal beat predicting none, though for electrons only narrowly without the gaps of over 5 eV, but those between two metals on one substrate didn't: they were 0.44 eV off against 0.38, though 70% of those measured at 0.2 eV or more had the right sign. The works were compared with those of 62 pairs, mostly from liquid drops on ceramics or glass and then raised by 28% (the median by which the solid metals' calculated surface energies exceed their liquids' measured surface tensions), and were 0.76 J/m² too high on average, most of all on nitrides, SiC and diamond, and their differences were worse than predicting none (1.04 against 0.54 J/m²). The dipole is unchecked. Where two metals' barriers were calculated to differ by 0.65 eV or more, the measured difference was typically a third of that, so a ranking of metals is the calculation's, and may not hold in real contacts. The 25 electron barriers that were calculated at 0.6 eV or less, with 1.5 eV or more for holes, were 0.5 eV too low on average. About a fifth of the library was added after this comparison: most of its magnets, ordered alloys and semimetals, every crystal of over 24 atoms, and those with Pr, Nd or a noble gas. Eleven electron barriers with those metals, seven of them Cr's, were then 0.77 eV off, or 0.43 without Cr on BN, which was 2.2 eV too low. Three more were stopped unfinished.", "properties": {"electron barrier": {"bar": "missed, with an error in a change of substrate of 0.63 eV, against a bar of 0.40 and 1.31 for predicting no change", "least_change_taken_as_resolved": "0.65 eV"}, "hole barrier": {"bar": "missed, with an error in a change of substrate of 0.80 eV, against a bar of 0.40 and 1.71 for predicting no change", "least_change_taken_as_resolved": "0.8 eV"}}, "failed": {"a barrier's change between two metals on one substrate": "an error of 0.44 eV, against a bar of 0.40 and 0.38 for predicting no change", "work of separation": "an error in a change of 1.04 J/m², against a bar of 0.45 and 0.54 for predicting no change"}}, "known_limit": "Against measurements of liquid metals on crystals with a gap, this method's works of separation did worse than predicting no change. They are those of ideal, clean faces, and can be many times the measured ones, above all on diamond, SiC and nitrides. Our DFT code often warns that a k-mesh, which is shifted off Γ, lacks the crystal's symmetry. For 107 bulk crystals with that warning, the HSE06 gaps were within 0.1 eV of VASP's. Its effect on the slabs is untested.", "warnings": ["Nothing tests how far the two crystals would react in time, or whether this interface could be grown. Other faces, endings or oxygen contents can give very different values."], "caution": "Some of these results are doubtful; see the notes after them.", "substrate": {"formula": "Bi2Te2S", "space_group": "R-3m", "lattice_lengths_A": [4.259, 4.259, 30.581], "face": "(0001)", "cells_in_the_ending": 1, "outer_planes_before_relaxing": "Te, Bi at 1.8 Å", "on_the_relaxed_bare_face": "each element's outermost atom lies at a depth of 0.0 Å for Te, 1.8 Å for Bi and 3.5 Å for S", "hse06_gap_eV": 0.14, "r2scan_rvv10_gap_without_spin_orbit_coupling_eV": 0.61, "spin_orbit_coupling_included": true, "bare_ionisation_energy_eV": 5.33, "bare_electron_affinity_eV": 5.19}, "film": {"formula": "ScPt3", "space_group": "Pm-3m", "lattice_lengths_A": [3.973, 3.973, 3.973], "face": "(111)", "cells_in_the_ending": 1, "outer_planes_before_relaxing": "ScPt₃, ScPt₃ at 2.3 Å", "on_the_relaxed_bare_face": "each element's outermost atom lies at a depth of 0.0 Å for Sc and 0.1 Å for Pt", "note": "The lattice lengths are the unstrained crystal's, and the bare levels the strained film's.", "bare_work_function_eV": 4.92}, "fit": "4 cells of ScPt₃(111) on 7 of Bi₂Te₂S(0001), with [1-10] along [41-50], in 110.0 Å² and 201 atoms; the film is strained by +0.3% and +0.3% in the plane and +0.0% along its normal", "values": {"electron_barrier_eV": null, "hole_barrier_eV": null, "work_of_separation_J_per_m2": 1.24, "shortest_distance_across_A": 2.6, "interface_dipole_eV": null}, "standard_errors": {"electron_barrier_eV": null, "hole_barrier_eV": null, "interface_dipole_eV": null}, "definitions": {"electron_barrier_eV": "The substrate's conduction edge less the Fermi level.", "hole_barrier_eV": "The Fermi level less the substrate's valence edge.", "work_of_separation_J_per_m2": "The energy to part the interface into two relaxed slabs, with the film still strained.", "shortest_distance_across_A": "The shortest distance between an atom of the substrate and one of the film.", "interface_dipole_eV": "How far joining raises the film's levels against the substrate's, from where a common vacuum level puts them.", "standard_errors": "Rough allowances for tied endings, a field in a slab, charge in r²SCAN's bands or a semimetal's gap on the k-mesh. They aren't statistical, and leave out the method's own error."}, "search": ["the learned potential PET-MAD, with D3's dispersion, relaxed 32 placings, and has a work of separation of 1.31 J/m² for this one", "Bi₂Te₂S ends, before relaxing and in one cell of its face, in Te, Bi at 1.8 Å", "ScPt₃ ends, before relaxing and in one cell of its face, in ScPt₃, ScPt₃ at 2.3 Å"], "other_endings": [], "bonding": "shortest distance across 2.60 Å (Pt–Te, the film's atom first); contacts within 1.17 times their covalent radii and 0.7 Å of both atoms' shortest: Pt–Te 10.0 per nm² at 2.60–3.20 Å, Sc–Te 3.6 per nm² at 2.90–3.25 Å", "structure": {"cell_A": [[-2.13, 11.066, 0.0], [-8.518, -7.377, 0.0], [0.0, 0.0, 56.0]], "symbols": "Te Bi S Bi Te Te Bi S Bi Te Te Bi S Bi Te Te Bi S Bi Te Te Bi S Bi Te Te Bi S Bi Te Te Bi S Bi Te Te Bi S Bi Te Te Bi S Bi Te Te Bi S Bi Te Te Bi S Bi Te Te Bi S Bi Te Te Bi S Bi Te Te Bi S Bi Te Te Bi S Bi Te Te Bi S Bi Te Te Bi S Bi Te Te Bi S Bi Te Te Bi S Bi Te Te Bi S Bi Te Te Bi S Bi Te Sc Pt Pt Pt Sc Pt Pt Pt Sc Pt Pt Pt Sc Pt Pt Pt Sc Pt Pt Pt Sc Pt Pt Pt Sc Pt Pt Pt Sc Pt Pt Pt Sc Pt Pt Pt Sc Pt Pt Pt Sc Pt Pt Pt Sc Pt Pt Pt Sc Pt Pt Pt Sc Pt Pt Pt Sc Pt Pt Pt Sc Pt Pt Pt Sc Pt Pt Pt Sc Pt Pt Pt Sc Pt Pt Pt Sc Pt Pt Pt Sc Pt Pt Pt Sc Pt Pt Pt Sc Pt Pt Pt Sc Pt Pt Pt", "substrate_atoms": 105, "positions_from_the_learned_potential_A": [[-4.25, 0.0, 7.33], [-4.25, -2.45, 9.1], [-6.38, -1.23, 10.84], [-4.26, -0.0, 12.56], [-4.26, -2.46, 14.34], [-6.39, -1.23, 17.52], [-6.39, -3.69, 19.3], [-4.26, -2.46, 21.03], [-6.39, -1.23, 22.76], [-6.39, -3.69, 24.53], [-4.26, -2.46, 27.71], [-6.39, -1.23, 29.49], [-6.4, -3.76, 31.22], [-4.28, -2.47, 32.89], [-6.31, -1.21, 34.92], [-6.38, 3.69, 7.33], [-6.38, 1.24, 9.1], [-8.51, 2.46, 10.84], [-6.39, 3.69, 12.56], [-6.39, 1.23, 14.34], [-8.52, 2.46, 17.52], [-8.52, 0.0, 19.3], [-6.39, 1.23, 21.03], [-8.52, 2.46, 22.76], [-8.52, 0.0, 24.53], [-6.39, 1.23, 27.71], [-8.52, 2.46, 29.49], [-8.47, -0.01, 31.27], [-6.44, 1.23, 32.98], [-8.56, 2.5, 34.77], [-2.12, 3.69, 7.33], [-2.12, 1.24, 9.1], [-4.25, 2.46, 10.84], [-2.13, 3.69, 12.56], [-2.13, 1.23, 14.34], [-4.26, 2.46, 17.52], [-4.26, 0.0, 19.3], [-2.13, 1.23, 21.03], [-4.26, 2.46, 22.76], [-4.26, 0.0, 24.53], [-2.13, 1.23, 27.71], [-4.26, 2.46, 29.49], [-4.26, 0.02, 31.28], [-2.2, 1.26, 32.86], [-4.28, 2.47, 34.83], [-4.25, 7.38, 7.33], [-4.25, 4.92, 9.1], [-6.38, 6.15, 10.84], [-4.26, 7.38, 12.56], [-4.26, 4.92, 14.34], [-6.39, 6.15, 17.52], [-6.39, 3.69, 19.3], [-4.26, 4.92, 21.03], [-6.39, 6.15, 22.76], [-6.39, 3.69, 24.53], [-4.26, 4.92, 27.71], [-6.39, 6.15, 29.49], [-6.41, 3.69, 31.28], [-4.3, 4.87, 32.9], [-6.41, 6.12, 34.7], [-6.38, -3.69, 7.33], [-8.51, 4.92, 9.1], [-8.51, -4.92, 10.84], [-6.39, -3.69, 12.56], [-8.52, 4.92, 14.34], [-8.52, -4.92, 17.52], [-10.65, 3.69, 19.3], [-8.52, 4.92, 21.03], [-8.52, -4.92, 22.76], [-10.65, 3.69, 24.53], [-8.52, 4.92, 27.71], [-8.52, -4.92, 29.49], [-0.03, -0.0, 31.22], [-8.57, 4.97, 32.91], [-8.66, -4.96, 34.88], [-8.51, 0.0, 7.33], [-8.51, -2.45, 9.1], [-2.12, 6.15, 10.84], [-8.52, -0.0, 12.56], [-8.52, -2.46, 14.34], [-2.13, 6.15, 17.52], [-2.13, 3.69, 19.3], [-8.52, -2.46, 21.03], [-2.13, 6.15, 22.76], [-2.13, 3.69, 24.53], [-8.52, -2.46, 27.71], [-2.13, 6.15, 29.49], [-2.09, 3.73, 31.25], [-8.5, -2.47, 33.0], [-2.14, 6.19, 34.71], [-10.64, 3.69, 7.33], [-2.12, 8.61, 9.1], [-2.12, -1.23, 10.84], [-0.0, -0.0, 12.56], [-2.13, 8.61, 14.34], [-2.13, -1.23, 17.52], [-4.26, 7.38, 19.3], [-2.13, 8.61, 21.03], [-2.13, -1.23, 22.76], [-4.26, 7.38, 24.53], [-2.13, 8.61, 27.71], [-2.13, -1.23, 29.49], [-4.31, 7.39, 31.26], [-2.09, 8.59, 32.84], [-2.11, -1.26, 34.54], [-4.71, 1.46, 48.67], [-7.88, 5.12, 48.65], [-7.36, 2.41, 48.65], [-5.27, 4.21, 48.65], [-6.84, 3.91, 46.41], [-3.65, 0.23, 46.37], [-4.18, 2.99, 46.37], [-6.3, 1.15, 46.37], [-7.9, 0.84, 44.1], [-5.77, 2.68, 44.1], [-5.24, -0.09, 44.1], [-8.43, 3.6, 44.1], [-4.71, 1.45, 41.81], [-7.9, 5.14, 41.81], [-7.37, 2.37, 41.81], [-5.24, 4.22, 41.81], [-6.83, 3.9, 39.5], [-3.65, 0.23, 39.54], [-4.17, 2.99, 39.54], [-6.31, 1.15, 39.53], [-7.9, 0.83, 37.3], [-5.78, 2.69, 37.25], [-5.24, -0.1, 37.23], [-8.44, 3.6, 37.24], [-5.78, 6.99, 48.67], [-6.82, -0.42, 48.65], [-6.3, -3.13, 48.65], [-4.21, -1.32, 48.65], [-5.77, -1.62, 46.41], [-4.71, 5.76, 46.37], [-3.11, -2.54, 46.37], [-5.24, -4.39, 46.37], [-6.84, -4.7, 44.1], [-4.71, -2.85, 44.1], [-6.3, 5.45, 44.1], [-7.37, -1.93, 44.1], [-5.77, 6.98, 41.81], [-6.84, -0.39, 41.81], [-6.3, -3.16, 41.81], [-4.18, -1.31, 41.81], [-5.77, -1.63, 39.52], [-4.71, 5.73, 39.53], [-3.11, -2.55, 39.56], [-5.24, -4.4, 39.55], [-6.8, -4.71, 37.31], [-4.7, -2.83, 37.3], [-6.28, 5.48, 37.24], [-7.37, -1.96, 37.25], [-8.97, -2.23, 48.67], [-3.62, 8.81, 48.65], [-3.1, 6.1, 48.65], [-9.53, 0.53, 48.65], [-2.58, 7.6, 46.41], [-7.9, -3.46, 46.37], [-8.44, -0.7, 46.37], [-2.04, 4.84, 46.37], [-3.64, 4.53, 44.1], [-1.51, 6.37, 44.1], [-0.98, 3.6, 44.1], [-4.18, 7.29, 44.1], [-8.97, -2.24, 41.81], [-3.64, 8.83, 41.81], [-3.11, 6.06, 41.81], [-9.5, 0.53, 41.81], [-2.58, 7.6, 39.51], [-7.89, -3.47, 39.53], [-8.45, -0.7, 39.53], [-2.05, 4.82, 39.52], [-3.64, 4.53, 37.27], [-1.49, 6.37, 37.24], [-1.0, 3.59, 37.23], [-4.14, 7.33, 37.29], [-10.04, 3.3, 48.67], [-2.56, 3.27, 48.65], [-2.04, 0.56, 48.65], [-8.47, -5.01, 48.65], [-1.51, 2.07, 46.41], [-8.97, 2.07, 46.37], [-7.37, -6.23, 46.37], [-0.98, -0.7, 46.37], [-2.58, -1.01, 44.1], [-0.45, 0.84, 44.1], [-2.05, 9.14, 44.1], [-3.11, 1.76, 44.1], [-10.03, 3.3, 41.81], [-2.58, 3.3, 41.81], [-2.05, 0.53, 41.81], [-8.43, -5.0, 41.81], [-1.51, 2.07, 39.5], [-8.96, 2.06, 39.55], [-7.35, -6.23, 39.52], [-0.98, -0.67, 39.54], [-2.57, -1.0, 37.35], [-0.47, 0.83, 37.23], [-2.05, 9.13, 37.29], [-3.14, 1.75, 37.25]], "relaxed_positions_A": [[-4.25, 0.0, 7.33], [-4.25, -2.45, 9.1], [-6.38, -1.23, 10.84], [-4.26, 0.0, 12.56], [-4.26, -2.46, 14.34], [-6.39, -1.23, 17.52], [-6.39, -3.69, 19.3], [-4.26, -2.46, 21.03], [-6.39, -1.23, 22.76], [-6.39, -3.69, 24.53], [-4.26, -2.46, 27.71], [-6.39, -1.23, 29.49], [-6.47, -3.71, 31.25], [-4.28, -2.48, 32.84], [-6.17, -1.22, 35.01], [-6.38, 3.69, 7.33], [-6.38, 1.24, 9.1], [-8.51, 2.46, 10.84], [-6.39, 3.69, 12.56], [-6.39, 1.23, 14.34], [-8.52, 2.46, 17.52], [-8.52, 0.0, 19.3], [-6.39, 1.23, 21.03], [-8.52, 2.46, 22.76], [-8.52, 0.0, 24.53], [-6.39, 1.23, 27.71], [-8.52, 2.46, 29.49], [-8.51, -0.11, 31.28], [-6.48, 1.21, 33.06], [-8.63, 2.52, 34.81], [-2.12, 3.69, 7.33], [-2.12, 1.24, 9.1], [-4.25, 2.46, 10.84], [-2.13, 3.69, 12.56], [-2.13, 1.23, 14.34], [-4.26, 2.46, 17.52], [-4.26, 0.0, 19.3], [-2.13, 1.23, 21.03], [-4.26, 2.46, 22.76], [-4.26, 0.0, 24.53], [-2.13, 1.23, 27.71], [-4.26, 2.46, 29.49], [-4.33, 0.02, 31.21], [-2.27, 1.3, 32.85], [-4.32, 2.44, 34.89], [-4.25, 7.38, 7.33], [-4.25, 4.92, 9.1], [-6.38, 6.15, 10.84], [-4.26, 7.38, 12.56], [-4.26, 4.92, 14.34], [-6.39, 6.15, 17.52], [-6.39, 3.69, 19.3], [-4.26, 4.92, 21.03], [-6.39, 6.15, 22.76], [-6.39, 3.69, 24.53], [-4.26, 4.92, 27.71], [-6.39, 6.15, 29.49], [-6.47, 3.71, 31.32], [-4.33, 4.81, 32.94], [-6.39, 6.16, 34.74], [-6.38, -3.69, 7.33], [-8.51, 4.92, 9.1], [-8.51, -4.92, 10.84], [-6.39, -3.69, 12.56], [-8.52, 4.92, 14.34], [-8.52, -4.92, 17.52], [-10.65, 3.69, 19.3], [-8.52, 4.92, 21.03], [-8.52, -4.92, 22.76], [-10.65, 3.69, 24.53], [-8.52, 4.92, 27.71], [-8.52, -4.92, 29.49], [0.0, 0.03, 31.18], [-8.58, 5.0, 32.96], [-8.76, -5.04, 34.97], [-8.51, 0.0, 7.33], [-8.51, -2.45, 9.1], [-2.12, 6.15, 10.84], [-8.52, 0.0, 12.56], [-8.52, -2.46, 14.34], [-2.13, 6.15, 17.52], [-2.13, 3.69, 19.3], [-8.52, -2.46, 21.03], [-2.13, 6.15, 22.76], [-2.13, 3.69, 24.53], [-8.52, -2.46, 27.71], [-2.13, 6.15, 29.49], [-2.0, 3.77, 31.27], [-8.54, -2.42, 33.22], [-2.28, 6.3, 34.8], [-10.64, 3.69, 7.33], [-2.12, 8.61, 9.1], [-2.12, -1.23, 10.84], [0.0, 0.0, 12.56], [-2.13, 8.61, 14.34], [-2.13, -1.23, 17.52], [-4.26, 7.38, 19.3], [-2.13, 8.61, 21.03], [-2.13, -1.23, 22.76], [-4.26, 7.38, 24.53], [-2.13, 8.61, 27.71], [-2.13, -1.23, 29.49], [-4.27, 7.37, 31.21], [-2.09, 8.62, 32.78], [-2.11, -1.24, 34.45], [-4.67, 1.44, 48.69], [-7.84, 5.1, 48.66], [-7.32, 2.39, 48.66], [-5.23, 4.2, 48.66], [-6.79, 3.89, 46.42], [-3.6, 0.21, 46.39], [-4.13, 2.97, 46.39], [-6.26, 1.13, 46.39], [-7.86, 0.82, 44.12], [-5.73, 2.66, 44.12], [-5.19, -0.1, 44.12], [-8.39, 3.58, 44.12], [-4.66, 1.43, 41.82], [-7.86, 5.12, 41.82], [-7.32, 2.36, 41.82], [-5.19, 4.2, 41.82], [-6.79, 3.9, 39.53], [-3.61, 0.22, 39.55], [-4.13, 2.98, 39.56], [-6.26, 1.13, 39.54], [-7.85, 0.83, 37.3], [-5.73, 2.69, 37.27], [-5.18, -0.1, 37.27], [-8.39, 3.61, 37.26], [-5.73, 6.97, 48.69], [-6.77, -0.43, 48.66], [-6.25, -3.14, 48.66], [-4.16, -1.34, 48.66], [-5.73, -1.64, 46.42], [-4.66, 5.74, 46.39], [-3.07, -2.56, 46.39], [-5.19, -4.4, 46.39], [-6.79, -4.71, 44.12], [-4.66, -2.87, 44.12], [-6.26, 5.43, 44.12], [-7.32, -1.95, 44.12], [-5.73, 6.97, 41.82], [-6.79, -0.41, 41.82], [-6.26, -3.18, 41.82], [-4.13, -1.33, 41.82], [-5.73, -1.64, 39.51], [-4.66, 5.73, 39.54], [-3.07, -2.56, 39.55], [-5.2, -4.4, 39.56], [-6.75, -4.72, 37.3], [-4.65, -2.85, 37.28], [-6.23, 5.46, 37.26], [-7.33, -1.97, 37.27], [-8.93, -2.25, 48.69], [-3.58, 8.79, 48.66], [-3.06, 6.08, 48.66], [-9.49, 0.51, 48.66], [-2.53, 7.58, 46.42], [-7.86, -3.48, 46.39], [-8.39, -0.72, 46.39], [-2.0, 4.82, 46.39], [-3.6, 4.51, 44.12], [-1.47, 6.35, 44.12], [-0.94, 3.58, 44.12], [-4.13, 7.27, 44.12], [-8.92, -2.26, 41.82], [-3.6, 8.81, 41.82], [-3.06, 6.04, 41.82], [-9.45, 0.51, 41.82], [-2.54, 7.59, 39.51], [-7.85, -3.48, 39.53], [-8.41, -0.7, 39.53], [-2.0, 4.81, 39.53], [-3.61, 4.52, 37.29], [-1.43, 6.36, 37.26], [-0.95, 3.59, 37.26], [-4.1, 7.31, 37.27], [-9.99, 3.28, 48.69], [-2.51, 3.25, 48.66], [-1.99, 0.54, 48.66], [-8.42, -5.03, 48.66], [-1.47, 2.05, 46.42], [-8.92, 2.05, 46.39], [-7.33, -6.25, 46.39], [-0.93, -0.72, 46.39], [-2.53, -1.03, 44.12], [-0.4, 0.82, 44.12], [-2.0, 9.12, 44.12], [-3.06, 1.74, 44.12], [-9.99, 3.28, 41.82], [-2.53, 3.28, 41.82], [-2.0, 0.51, 41.82], [-8.39, -5.02, 41.82], [-1.47, 2.05, 39.51], [-8.92, 2.06, 39.56], [-7.31, -6.25, 39.53], [-0.93, -0.69, 39.54], [-2.53, -1.01, 37.32], [-0.41, 0.81, 37.25], [-2.0, 9.12, 37.28], [-3.08, 1.75, 37.26]], "largest_force_eV_per_A": 0.076}, "notes_on_the_results": {"warnings": ["Spin–orbit coupling may close or invert Bi₂Te₂S's gap, so its edges may be out by a few tenths of an eV.", "The Fermi level has reached r²SCAN's own conduction band, whose carriers hold it back, so the barriers are less sure. The edges are read just behind the relaxed atoms.", "The comparison with measurements had no search of the whole zone, and took every spin–orbit shift from r²SCAN, so it doesn't test how the edges of Bi₂Te₂S are found here."], "why_null": "Values of electron_barrier_eV, hole_barrier_eV and interface_dipole_eV that aren't known to be sound are left out."}, "run_times": ["structure search with the learned potential PET-MAD and D3 (201 atoms): 279 s on 16 vCPUs (AMD EPYC).", "r²SCAN+rVV10 potentials and edges of a bulk crystal in our DFT code (5 atoms): 14 s on 16 vCPUs (AMD EPYC).", "HSE06 band edges of a bulk crystal in our DFT code (5 atoms): 16 s on 16 vCPUs (AMD EPYC).", "r²SCAN+rVV10 relaxation of a slab in our DFT code, 3 runs (96 to 201 atoms): 96 to 943 s each on 16 vCPUs (Intel Xeon).", "r²SCAN+rVV10 single point of a slab in our DFT code (201 atoms): 1,021 s on 60 vCPUs (Intel Xeon).", "r²SCAN+rVV10 single point of a slab in our DFT code, 2 runs (96 to 105 atoms): 359 to 694 s each on 16 vCPUs (Intel Xeon).", "HSE06 band edges of Bi₂Te₂S, at listed points and over the zone, in our DFT code (5 atoms): 21 s on 16 vCPUs (Intel Xeon).", "HSE06 band edges of Bi₂Te₂S over the zone, without and with spin–orbit coupling, each started from r²SCAN, in our DFT code (5 atoms): 418 s on 16 vCPUs (Intel Xeon)."]}